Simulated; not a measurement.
{"formula": "Y2Os2Ge2B", "space_group": "C2/m", "property": "Bader charges", "method": {"name": "r²SCAN, with Bader's analysis of the density", "program": "our DFT code", "known_error": "In our tests on over 100 crystals, our DFT code's and VASP's mean charges of an element differed by 0.01 e in the median, and by about 0.3 e at most, in perchlorates, where our DFT code's match a calculation with all the electrons."}, "notes": ["A Bader charge is not an oxidation state: in a salt it's usually smaller, and in an alloy it also counts how the atoms share the space.", "Our own script averages the atoms' charges, and gives any maximum of the density on a bond between two like atoms of a non-metal or metalloid to those atoms.", "Electrons between the atoms, as in an electride, count as an atom's unless the density has a maximum there.", "The values leave out spin–orbit coupling."], "structure": {"cell": {"a": 10.987, "b": 4.217, "c": 6.946, "beta": 128.52}, "sites": [["Y", "4i", 0.4365, 0, 0.1685], ["Os", "4i", 0.2097, 0, 0.3133], ["Ge", "4i", 0.1555, 0, 0.6103], ["B", "2a", 0, 0, 0]], "relaxed_in": "r²SCAN", "starting_structure": "a guess, made by putting other elements into another crystal's structure, and relaxing or resizing it with learned potentials"}, "values": {"mean_charges_e": {"Y": 1.76, "Os": -1.16, "Ge": -0.41, "B": -0.38}, "mean_basin_volumes_Å3": {"Y": 15.3, "Os": 23.0, "Ge": 19.1, "B": 11.1}}, "ground_state": {"method": "r²SCAN", "program": "our DFT code", "energy_above_hull_meV_per_atom": 0, "magnetic_order": "none"}, "run_times": {"this_property": ["Our DFT code, r²SCAN single point with Bader charges (7 atoms, 720 k-points): 20 s on 16 vCPUs (Intel Xeon)."]}}